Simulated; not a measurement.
{"formula": "FrGa3Cl8", "space_group": "C2/m", "property": "orbital make-up of the electronic states", "method": {"name": "r²SCAN+rVV10, with Löwdin's projections of the states", "program": "our DFT code", "known_error": "In our tests on 61 crystals, our DFT code and VASP agreed within 0.05 eV on a centre and 1 point on a share nine times in ten, but another choice of orbitals often changes a share by 10 to 60% of itself, and typically moves a centre by 0.1 eV, or by 0.3 for an early metal's d and 0.7 for a metal's p."}, "notes": ["Our DFT code projects the states on free atoms' orbitals, made orthogonal by Löwdin's method, and our own script averages over energy, so counts and shares are approximate.", "A shell's centre is the mean energy of the middle 80% of its filled states, over all its element's atoms, and its marks are the means around their 10% and 90% points. Its count includes its share of the bonds, so a formally empty shell has one too.", "Energies are from the valence-band top, and states are counted down to −17 eV. A shell may have gaps between its marks, so its centre is a mean and needn't be a level. Weight in a distant band can pull a mark far out, and the centre too.", "The shares of the highest filled and the lowest empty state are means over any states that are degenerate with them. Those within 0.3 eV can differ, since a flatter band nearby can outweigh that state.", "The rest of the states lies in shells that aren't named, such as most elements' outer s, or in no orbital, as between the atoms. Most metals' empty p shells aren't projected on, so their neighbours' counts and shares take in part of that weight.", "The values leave out spin–orbit coupling.", "The remaining notes are on the crystal's structure and ground state.", "Nearly all the compounds of Fr from which the hull is built are copies of like elements' compounds, so a missing competing phase is likelier than usual.", "The gap of a halide in r²SCAN+rVV10 is typically 25 to 35% too narrow, by our tests."], "structure": {"cell": {"a": 9.952, "b": 7.169, "c": 10.629, "beta": 96.63}, "sites": [["Fr", "2a", 0, 0, 0], ["Ga", "2c", 0, 0, 0.5], ["Ga", "4i", 0.4406, 0, 0.7246], ["Cl", "4i", 0.308, 0, 0.5474], ["Cl", "4i", 0.342, 0, 0.8982], ["Cl", "8j", 0.0711, 0.2534, 0.7295]], "relaxed_in": "r²SCAN+rVV10", "starting_structure": "a guess, made by putting other elements into another crystal's structure, with its cell estimated from like compounds, by learned potentials and a fit to DFT's volumes"}, "values": {"filled_shells": {"Ga 4s": {"electrons_per_atom": 1.2, "centre_eV": -4.57, "lower_mark_eV": -13.5, "upper_mark_eV": -0.1}, "Ga 4p": {"electrons_per_atom": 1.2, "centre_eV": null, "lower_mark_eV": null, "upper_mark_eV": -2.1}, "Cl 3p": {"electrons_per_atom": 5.4, "centre_eV": -1.93, "lower_mark_eV": -4.1, "upper_mark_eV": -0.9}}, "shares_within_0.3_eV_of_the_valence_band_top_percent": {"Cl 3p": 56, "Ga 4s": 41, "Ga 4p": 1, "the rest": 2}, "shares_within_0.3_eV_of_the_conduction_band_bottom_percent": {"Ga 4p": 45, "Ga 4s": 24, "Cl 3p": 18, "the rest": 12}, "shares_of_the_highest_filled_state_percent": {"Cl 3p": 57, "Ga 4s": 42, "the rest": 1}, "shares_of_the_lowest_empty_state_percent": {"Ga 4p": 45, "Ga 4s": 25, "Cl 3p": 17, "the rest": 14}}, "ground_state": {"method": "r²SCAN+rVV10", "program": "our DFT code", "energy_above_hull_meV_per_atom": 49, "magnetic_order": "none"}, "notes_on_the_results": {"notes": ["Part of Ga 4p lies far down, among the s bands, which pull its lower mark down to −15.0 eV, and can pull its centre too, which comes out at −6.77 eV, so neither is given as a value."]}, "run_times": {"this_property": ["Our DFT code, r²SCAN+rVV10 single point with density of states (12 atoms, 75 k-points, 600-point k-mesh for the density of states): 47 s on 16 vCPUs (Intel Xeon)."]}}